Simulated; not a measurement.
{"material": "Fd-3m Ag₂MoO₄(111) on P2₁/c XeF₄(100)", "family": "junctions of semiconductors and insulators", "design": {"substrate": "XeF4", "film": "Ag2MoO4", "fit": 1}, "method": "One abrupt interface between two stoichiometric slabs in vacuum, at 0 K, with the film strained to the substrate. Indices are on the axes of each space group's standard setting. Each crystal was relaxed beforehand in r²SCAN+rVV10 in VASP. The learned potential PET-MAD ranked its faces and endings, and with D3 chose the arrangement, and but for magnetic metals and some other magnets set the film's thinning and inner displacements and each slab's far face, which DFT holds as they are. r²SCAN+rVV10 in our DFT code (PAW, 480 eV, dipole correction) relaxed up to 6 Å on each side of the interface, and the same atoms of each slab alone, for up to three pairs of endings. The values are those of the pair with the highest work of separation less the cost of its two cuts, which is the potential's less what the bare slabs gain in DFT. Band edges are those of the unstrained bulk crystals in HSE06, plus any spin–orbit shift from r²SCAN in VASP, lined up by the atoms' potentials in each slab's middle, and followed to the interface along any field there.", "check_against_measurements": {"summary": "The valence offsets were compared with published measurements on 103 pairs, whatever face was measured, and the conduction offsets on 40, many of them derived from measured gaps. They were 0.91 and 0.93 eV off (root mean square). Half of the valence offsets were within 0.38 eV, but 19 missed by over 1 eV, and the worst by 3.9 eV. Sorted afterwards, those with a face that is said to be made neutral by a partly filled plane, or with a warning of a field, did no better than predicting no change, and those with a gap of over 6 eV were about 1.2 eV off. The work and the dipole are unchecked. About a fifth of the library was added after this comparison: most of its magnets, ordered alloys and semimetals, every crystal of over 24 atoms, and those with Pr, Nd or a noble gas.", "properties": {"valence offset": {"bar": "missed, with a mean error in a change of 0.92 eV, against a bar of 0.35 and 1.76 for predicting no change", "least_change_taken_as_resolved": "0.95 eV"}, "conduction offset": {"bar": "missed, with a mean error in a change of 0.70 eV, against a bar of 0.35 and 1.42 for predicting no change", "least_change_taken_as_resolved": "0.95 eV"}}}, "known_limit": "Our DFT code often warns that a k-mesh, which is shifted off Γ, lacks the crystal's symmetry. For 107 bulk crystals with that warning, the HSE06 gaps were within 0.1 eV of VASP's. Its effect on the slabs is untested.", "warnings": ["Nothing tests how far the two crystals would react in time, or whether this interface could be grown. Other faces, endings or oxygen contents can give very different values."], "caution": "Some of these results are doubtful; see the notes after them.", "substrate": {"formula": "XeF4", "space_group": "P2_1/c", "lattice_lengths_A": [4.811, 5.646, 6.76], "face": "(100)", "cells_in_the_ending": 1, "outer_planes_before_relaxing": "F₂, Xe₂F₂ at 1.6 Å, F₂ at 2.0 Å", "on_the_relaxed_bare_face": "each element's outermost atom lies at a depth of 0.0 Å for F and 1.8 Å for Xe", "hse06_gap_eV": 4.65, "r2scan_rvv10_gap_without_spin_orbit_coupling_eV": 3.49, "spin_orbit_coupling_included": true, "bare_ionisation_energy_eV": 9.8, "bare_electron_affinity_eV": 5.15}, "film": {"formula": "Ag2MoO4", "space_group": "Fd-3m", "lattice_lengths_A": [9.24, 9.24, 9.24], "face": "(111)", "cells_in_the_ending": 2, "outer_planes_before_relaxing": "Ag₃, O₈ at 1.4 Å, Mo₂ at 2.0 Å, Ag₂ at 2.7 Å", "on_the_relaxed_bare_face": "each element's outermost atom lies at a depth of 0.0 Å for O, 0.3 Å for Ag and 1.2 Å for Mo", "note": "The lattice lengths are the unstrained crystal's, and the bare levels the strained film's.", "hse06_gap_eV": 3.5, "r2scan_rvv10_gap_without_spin_orbit_coupling_eV": 2.34, "spin_orbit_coupling_included": true, "bare_ionisation_energy_eV": 6.34, "bare_electron_affinity_eV": 2.85}, "fit": "2 cells of Ag₂MoO₄(111) on 2 of XeF₄(100), with [1-10] along [001], in 76.3 Å² and 212 atoms; the film is strained by +3.5% and −0.2% in the plane and −2.2% along its normal", "values": {"valence_offset_eV": 2.34, "conduction_offset_eV": 1.19, "work_of_separation_J_per_m2": 0.64, "shortest_distance_across_A": 1.95, "interface_dipole_eV": -1.11, "alignment": "staggered (type II), with the lower conduction edge in XeF₄ and the higher valence edge in Ag₂MoO₄"}, "standard_errors": {}, "definitions": {"valence_offset_eV": "The film's valence edge less the substrate's.", "conduction_offset_eV": "The film's conduction edge less the substrate's.", "work_of_separation_J_per_m2": "The energy to part the interface into two relaxed slabs, with the film still strained.", "shortest_distance_across_A": "The shortest distance between an atom of the substrate and one of the film.", "interface_dipole_eV": "How far joining raises the film's levels against the substrate's, from where a common vacuum level puts them."}, "search": ["the learned potential PET-MAD, with D3's dispersion, relaxed 32 placings of 2 pairs of endings, and has a work of separation of 0.62 J/m² for this one", "XeF₄ ends, before relaxing and in one cell of its face, in F₂, Xe₂F₂ at 1.6 Å, F₂ at 2.0 Å", "Ag₂MoO₄(111) is made neutral by a partly filled outer plane, and ends, before relaxing and in 2 cells of its face, in Ag₃, O₈ at 1.4 Å, Mo₂ at 2.0 Å, Ag₂ at 2.7 Å"], "other_endings": ["in the same DFT with Ag₂MoO₄ ending in O₂, Ag at 1.1 Å, Mo₂ at 1.8 Å, O₆ at 2.4 Å, which ranks 0.21 J/m² behind: valence offset +1.53 eV, conduction offset +0.38 eV, dipole −0.19 eV and work of separation 0.48 J/m², with a bare ionisation energy of 8.08 eV for Ag₂MoO₄ and O–Xe nearest across (its joined cell's furthest atom, of F, moved 1.75 Å; less sure, for a rearranged joined cell)"], "bonding": "shortest distance across 1.95 Å (Ag–F, the film's atom first); contacts within 1.17 times their covalent radii and 0.7 Å of both atoms' shortest: Ag–F 3.9 per nm² at 1.95–2.22 Å", "structure": {"cell_A": [[0.0, 6.76, 0.0], [-11.293, 0.0, 0.0], [0.0, 0.0, 56.0]], "symbols": "F F F F Xe Xe F F F F F F F F Xe Xe F F F F F F F F Xe Xe F F F F F F F F Xe Xe F F F F F F F F Xe Xe F F F F F F F F Xe Xe F F F F F F F F Xe Xe F F F F F F F F Xe Xe F F F F F F F F Xe Xe F F F F F F F F Xe Xe F F F F Ag Ag Ag O O O O O O O O Mo Mo Ag Ag Mo Mo O O O O O O O O Ag Ag Ag Ag Ag Ag O O O O O O O O Mo Mo Ag Ag Mo Mo O O O O O O O O Ag Ag Ag Ag Ag Ag O O O O O O O O Mo Mo Ag Ag Mo Mo O O O O O O O O Ag Ag Ag Ag Ag Ag O O O O O O O O Mo Mo Ag Ag Mo Mo O O O O O O O O Ag Ag Ag", "substrate_atoms": 100, "positions_from_the_learned_potential_A": [[-0.59, 4.39, 7.31], [-2.17, 0.98, 7.33], [-2.87, 5.53, 8.86], [-5.58, 2.15, 8.84], [-2.84, 0.74, 9.15], [-5.62, 4.12, 9.14], [-2.78, 2.71, 9.38], [-0.02, 6.09, 9.39], [-4.91, 3.85, 10.97], [-3.56, 0.5, 10.98], [-0.85, 1.32, 11.45], [-1.96, 4.68, 11.45], [-2.94, 2.58, 12.96], [-5.53, 5.96, 12.96], [-2.82, 4.53, 13.22], [-5.65, 1.15, 13.22], [-2.71, 6.49, 13.48], [-0.11, 3.11, 13.48], [-4.75, 1.0, 14.97], [-3.72, 4.38, 14.97], [-0.89, 5.43, 15.5], [-1.93, 2.05, 15.5], [-2.94, 6.7, 16.99], [-5.53, 3.32, 16.99], [-2.82, 1.9, 17.25], [-5.65, 5.28, 17.25], [-2.71, 3.85, 17.51], [-0.11, 0.47, 17.51], [-4.75, 5.12, 19.0], [-3.72, 1.74, 19.0], [-0.89, 2.79, 19.52], [-1.93, 6.17, 19.52], [-2.94, 4.06, 21.01], [-5.53, 0.68, 21.01], [-2.82, 6.02, 21.27], [-5.65, 2.64, 21.27], [-2.71, 1.21, 21.53], [-0.11, 4.59, 21.53], [-4.8, 2.44, 23.09], [-3.67, 5.8, 23.08], [-1.01, 0.34, 23.59], [-1.95, 3.12, 23.53], [-2.91, 1.71, 25.53], [-5.62, 5.02, 25.29], [-2.73, 3.75, 25.23], [-5.75, 0.27, 25.31], [-2.78, 5.71, 25.7], [-0.07, 2.25, 25.63], [-4.87, 0.07, 27.12], [-3.64, 3.7, 27.12], [-6.24, 4.39, 7.31], [-7.82, 0.98, 7.33], [-8.52, 5.53, 8.86], [-11.22, 2.15, 8.84], [-8.48, 0.74, 9.15], [-11.26, 4.12, 9.14], [-8.43, 2.71, 9.38], [-5.66, 6.09, 9.39], [-10.56, 3.85, 10.97], [-9.2, 0.5, 10.98], [-6.5, 1.32, 11.45], [-7.61, 4.68, 11.45], [-8.58, 2.58, 12.96], [-11.18, 5.96, 12.96], [-8.47, 4.53, 13.22], [0.0, 1.15, 13.22], [-8.36, 6.49, 13.48], [-5.76, 3.11, 13.48], [-10.4, 1.0, 14.97], [-9.36, 4.38, 14.97], [-6.54, 5.43, 15.5], [-7.58, 2.05, 15.5], [-8.58, 6.7, 16.99], [-11.18, 3.32, 16.99], [-8.47, 1.9, 17.25], [0.0, 5.28, 17.25], [-8.36, 3.85, 17.51], [-5.76, 0.47, 17.51], [-10.4, 5.12, 19.0], [-9.36, 1.74, 19.0], [-6.54, 2.79, 19.52], [-7.58, 6.17, 19.52], [-8.58, 4.06, 21.01], [-11.18, 0.68, 21.01], [-8.47, 6.02, 21.27], [0.0, 2.64, 21.27], [-8.36, 1.21, 21.53], [-5.76, 4.59, 21.53], [-10.39, 2.49, 23.05], [-9.35, 5.85, 23.07], [-6.57, 6.74, 23.54], [-7.53, 3.52, 23.43], [-8.49, 1.59, 25.02], [-11.29, 5.05, 25.15], [-8.42, 3.57, 25.18], [-0.04, 0.29, 25.31], [-8.4, 5.55, 25.73], [-5.77, 2.24, 25.91], [-10.41, 0.15, 27.09], [-9.25, 3.41, 27.0], [-5.13, 1.43, 47.82], [-8.11, 0.36, 48.32], [-10.39, 5.45, 48.1], [-2.99, 5.64, 47.03], [-0.44, 0.2, 47.28], [-2.95, 1.73, 47.19], [-8.42, 2.32, 47.78], [-5.82, 3.48, 48.15], [-8.3, 5.04, 48.69], [-6.07, 6.3, 47.15], [-0.08, 3.67, 47.11], [-2.09, 0.29, 46.59], [-7.47, 3.81, 47.63], [-9.72, 0.39, 45.95], [-3.73, 3.62, 46.2], [-6.05, 6.33, 45.37], [-0.01, 3.66, 45.38], [-1.99, 0.35, 44.8], [-7.49, 4.23, 45.92], [-5.13, 0.98, 44.88], [-7.69, 6.69, 44.73], [-5.11, 4.93, 44.71], [-10.52, 5.17, 44.82], [-1.67, 3.58, 44.75], [-10.34, 2.25, 44.8], [-8.52, 1.85, 43.44], [-0.13, 0.2, 43.4], [-8.49, 4.84, 43.52], [-2.95, 5.26, 43.5], [-5.96, 3.21, 43.59], [-3.15, 1.99, 43.6], [-6.56, 5.45, 42.09], [-4.12, 0.15, 42.1], [-6.6, 1.64, 42.08], [-0.92, 2.07, 42.09], [-9.76, 3.53, 42.1], [-0.95, 5.02, 42.08], [-9.54, 0.14, 42.03], [-3.89, 3.52, 42.03], [-5.78, 0.16, 41.5], [-0.13, 3.54, 41.5], [-2.01, 0.15, 40.87], [-7.66, 3.53, 40.87], [-9.53, 0.14, 40.24], [-3.89, 3.52, 40.24], [-5.78, 0.16, 39.71], [-0.13, 3.54, 39.71], [-8.74, 1.62, 39.65], [-11.2, 0.16, 39.64], [-8.71, 5.43, 39.66], [-3.09, 5.0, 39.65], [-5.55, 3.54, 39.64], [-3.07, 2.05, 39.66], [-1.07, 1.84, 38.26], [-3.89, 0.15, 38.26], [-1.07, 5.22, 38.26], [-6.72, 5.22, 38.26], [-9.54, 3.53, 38.26], [-6.71, 1.84, 38.26], [-10.33, 5.45, 36.87], [-7.88, 0.15, 36.88], [-10.36, 1.64, 36.86], [-4.68, 2.07, 36.87], [-2.23, 3.53, 36.88], [-4.72, 5.02, 36.86], [-2.01, 0.14, 36.81], [-7.65, 3.52, 36.81], [-9.54, 0.16, 36.28], [-3.9, 3.54, 36.28], [-5.77, 0.15, 35.65], [-0.13, 3.53, 35.65], [-2.0, 0.14, 35.02], [-7.65, 3.52, 35.02], [-9.54, 0.16, 34.49], [-3.9, 3.54, 34.49], [-1.21, 1.62, 34.43], [-3.67, 0.16, 34.42], [-1.19, 5.43, 34.44], [-6.86, 5.0, 34.43], [-9.31, 3.54, 34.42], [-6.83, 2.05, 34.44], [-4.75, 1.98, 32.86], [-7.67, 0.3, 33.02], [-4.84, 5.44, 32.97], [-10.49, 5.03, 32.99], [-2.07, 3.35, 32.99], [-10.41, 1.7, 32.96], [-2.8, 5.17, 31.71], [-0.27, 6.69, 31.78], [-2.8, 1.33, 31.64], [-8.4, 2.36, 31.66], [-5.91, 3.75, 31.77], [-8.43, 5.26, 31.65], [-5.9, 0.4, 31.55], [-0.18, 3.28, 31.69], [-1.93, 6.64, 31.11], [-7.55, 3.79, 31.09], [-9.42, 0.2, 30.54], [-3.64, 3.55, 30.24], [-5.67, 0.3, 29.76], [-0.02, 3.21, 29.87], [-1.86, 6.62, 29.38], [-7.44, 3.8, 29.33], [-4.74, 1.75, 29.26], [-7.25, 0.24, 28.99], [-4.83, 5.55, 29.48], [-10.53, 4.69, 29.35], [-1.63, 3.04, 29.14], [-10.34, 1.83, 29.44], [-8.79, 5.57, 28.22], [-5.67, 3.69, 28.04], [-2.72, 1.32, 27.93]], "relaxed_positions_A": [[-0.59, 4.39, 7.31], [-2.17, 0.98, 7.33], [-2.87, 5.53, 8.86], [-5.58, 2.15, 8.84], [-2.84, 0.74, 9.15], [-5.62, 4.12, 9.14], [-2.78, 2.71, 9.38], [-0.02, 6.09, 9.39], [-4.91, 3.85, 10.97], [-3.56, 0.5, 10.98], [-0.85, 1.32, 11.45], [-1.96, 4.68, 11.45], [-2.94, 2.58, 12.96], [-5.53, 5.96, 12.96], [-2.82, 4.53, 13.22], [-5.65, 1.15, 13.22], [-2.71, 6.49, 13.48], [-0.11, 3.11, 13.48], [-4.75, 1.0, 14.97], [-3.72, 4.38, 14.97], [-0.89, 5.43, 15.5], [-1.93, 2.05, 15.5], [-2.94, 6.7, 16.99], [-5.53, 3.32, 16.99], [-2.82, 1.9, 17.25], [-5.65, 5.28, 17.25], [-2.71, 3.85, 17.51], [-0.11, 0.47, 17.51], [-4.75, 5.12, 19.0], [-3.72, 1.74, 19.0], [-0.89, 2.79, 19.52], [-1.93, 6.17, 19.52], [-2.94, 4.06, 21.01], [-5.53, 0.68, 21.01], [-2.82, 6.02, 21.27], [-5.65, 2.64, 21.27], [-2.71, 1.21, 21.53], [-0.11, 4.59, 21.53], [-4.76, 2.52, 23.01], [-3.75, 5.9, 22.98], [-0.83, -0.41, 23.64], [-1.85, 1.86, 23.92], [-2.97, 1.07, 26.41], [-5.61, 4.94, 25.12], [-2.42, 3.64, 24.71], [-5.61, 0.12, 25.44], [-2.85, 5.43, 25.48], [-0.05, 2.13, 25.86], [-5.06, -0.4, 27.26], [-3.38, 3.57, 27.5], [-6.24, 4.39, 7.31], [-7.82, 0.98, 7.33], [-8.52, 5.53, 8.86], [-11.22, 2.15, 8.84], [-8.48, 0.74, 9.15], [-11.26, 4.12, 9.14], [-8.43, 2.71, 9.38], [-5.66, 6.09, 9.39], [-10.56, 3.85, 10.97], [-9.2, 0.5, 10.98], [-6.5, 1.32, 11.45], [-7.61, 4.68, 11.45], [-8.58, 2.58, 12.96], [-11.18, 5.96, 12.96], [-8.47, 4.53, 13.22], [0.0, 1.15, 13.22], [-8.36, 6.49, 13.48], [-5.76, 3.11, 13.48], [-10.4, 1.0, 14.97], [-9.36, 4.38, 14.97], [-6.54, 5.43, 15.5], [-7.58, 2.05, 15.5], [-8.58, 6.7, 16.99], [-11.18, 3.32, 16.99], [-8.47, 1.9, 17.25], [0.0, 5.28, 17.25], [-8.36, 3.85, 17.51], [-5.76, 0.47, 17.51], [-10.4, 5.12, 19.0], [-9.36, 1.74, 19.0], [-6.54, 2.79, 19.52], [-7.58, 6.17, 19.52], [-8.58, 4.06, 21.01], [-11.18, 0.68, 21.01], [-8.47, 6.02, 21.27], [0.0, 2.64, 21.27], [-8.36, 1.21, 21.53], [-5.76, 4.59, 21.53], [-10.43, 2.48, 23.03], [-9.32, 5.86, 23.03], [-6.35, 7.12, 23.63], [-7.58, 3.63, 23.56], [-8.53, 1.54, 25.12], [-11.05, 5.04, 25.55], [-8.41, 3.48, 25.33], [-0.09, 0.2, 25.39], [-8.31, 5.42, 25.75], [-5.67, 2.06, 25.88], [-10.41, 0.12, 27.12], [-9.21, 3.31, 27.11], [-5.1, 1.51, 47.85], [-8.08, 0.43, 48.36], [-10.35, 5.53, 48.14], [-2.95, 5.72, 47.07], [-0.41, 0.28, 47.32], [-2.92, 1.8, 47.23], [-8.38, 2.4, 47.82], [-5.79, 3.56, 48.19], [-8.26, 5.11, 48.73], [-6.03, 6.37, 47.19], [-0.04, 3.74, 47.15], [-2.05, 0.37, 46.63], [-7.43, 3.88, 47.67], [-9.68, 0.47, 45.99], [-3.7, 3.7, 46.24], [-6.01, 6.41, 45.41], [0.03, 3.74, 45.42], [-1.95, 0.42, 44.83], [-7.46, 4.31, 45.96], [-5.1, 1.06, 44.92], [-7.65, 6.77, 44.77], [-5.08, 5.0, 44.75], [-10.49, 5.24, 44.86], [-1.63, 3.66, 44.79], [-10.31, 2.33, 44.84], [-8.49, 1.92, 43.48], [-0.1, 0.28, 43.44], [-8.45, 4.91, 43.56], [-2.92, 5.33, 43.54], [-5.92, 3.28, 43.63], [-3.12, 2.06, 43.64], [-6.53, 5.52, 42.13], [-4.08, 0.22, 42.14], [-6.56, 1.71, 42.12], [-0.88, 2.14, 42.13], [-9.73, 3.6, 42.14], [-0.92, 5.09, 42.12], [-9.5, 0.22, 42.07], [-3.85, 3.6, 42.07], [-5.75, 0.24, 41.54], [-0.1, 3.62, 41.54], [-1.98, 0.23, 40.91], [-7.62, 3.61, 40.91], [-9.5, 0.22, 40.28], [-3.85, 3.6, 40.28], [-5.74, 0.24, 39.75], [-0.1, 3.62, 39.75], [-8.71, 1.69, 39.69], [-11.16, 0.24, 39.68], [-8.68, 5.51, 39.7], [-3.06, 5.07, 39.69], [-5.52, 3.62, 39.68], [-3.03, 2.13, 39.7], [-1.04, 1.92, 38.3], [-3.86, 0.23, 38.3], [-1.03, 5.3, 38.3], [-6.68, 5.3, 38.3], [-9.5, 3.6, 38.3], [-6.68, 1.92, 38.3], [-10.29, 5.52, 36.91], [-7.85, 0.22, 36.92], [-10.33, 1.71, 36.9], [-4.65, 2.14, 36.91], [-2.2, 3.6, 36.92], [-4.68, 5.09, 36.9], [-1.97, 0.22, 36.85], [-7.62, 3.6, 36.85], [-9.51, 0.24, 36.32], [-3.86, 3.62, 36.32], [-5.74, 0.23, 35.69], [-0.09, 3.61, 35.69], [-1.97, 0.22, 35.06], [-7.62, 3.6, 35.06], [-9.51, 0.24, 34.53], [-3.86, 3.62, 34.53], [-1.18, 1.69, 34.47], [-3.63, 0.24, 34.46], [-1.15, 5.51, 34.48], [-6.82, 5.07, 34.47], [-9.28, 3.62, 34.46], [-6.8, 2.13, 34.48], [-4.66, 2.0, 33.01], [-7.68, 0.28, 33.1], [-4.76, 5.49, 33.07], [-10.44, 5.39, 33.03], [-2.06, 3.59, 33.1], [-10.34, 1.83, 33.11], [-2.02, 5.04, 31.14], [-0.2, 7.19, 31.46], [-2.97, 0.9, 31.59], [-8.32, 2.34, 31.64], [-5.9, 3.88, 31.82], [-8.5, 5.21, 31.59], [-5.91, 0.49, 31.72], [0.03, 3.51, 31.91], [-1.76, 6.76, 30.73], [-7.53, 3.81, 31.08], [-9.34, 0.56, 30.45], [-3.9, 3.62, 30.73], [-5.7, 0.34, 29.94], [-0.27, 3.52, 30.14], [-1.78, 7.02, 28.92], [-7.41, 3.82, 29.31], [-4.94, 1.81, 29.32], [-7.31, 0.11, 29.21], [-4.68, 5.68, 29.7], [-11.09, 5.05, 29.42], [-1.97, 2.84, 29.75], [-10.47, 2.37, 29.46], [-9.0, 5.44, 28.47], [-5.48, 3.91, 28.17], [-2.53, 1.9, 28.11]], "largest_force_eV_per_A": 0.033}, "notes_on_the_results": {"warnings": ["Ag₂MoO₄'s bare levels, and so the dipole, are those of its partly filled plane, and may be far from a real surface's. So may the line-up, where the crystals hardly bond.", "The joined cell has rearranged, moving an atom of F in XeF₄ by 1.7 Å, and another search could end elsewhere.", "The crystals have begun to react or mix, and the values include that. These atoms have lost at least half of their shortest bonds to their own crystal, and are bonded to the other: 2 F of XeF₄ (from Xe to Ag).", "Alone, the slab of Ag₂MoO₄ has rearranged, moving an atom of O by 1.3 Å. Its bare levels are that slab's, and the work is measured against it."]}, "run_times": ["structure search with the learned potential PET-MAD and D3 (212 atoms): 543 s on 16 vCPUs (Intel Xeon).", "r²SCAN+rVV10 potentials and edges of a bulk crystal in our DFT code, 2 runs (10 to 14 atoms): 8 to 11 s each on 16 vCPUs (AMD EPYC, Intel Xeon).", "HSE06 band edges of a bulk crystal in our DFT code, 2 runs (10 to 14 atoms): 10 to 13 s each on 16 vCPUs (AMD EPYC).", "r²SCAN+rVV10 relaxation of a slab in our DFT code, 6 runs (100 to 212 atoms): 194 to 3,634 s each on 16 vCPUs (Intel Xeon).", "r²SCAN+rVV10 single point of a slab in our DFT code, 5 runs (100 to 212 atoms): 57 to 422 s each on 16 vCPUs (Intel Xeon)."]}